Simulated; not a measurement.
{"formula": "KEu4F10", "space_group": "I4/m", "property": "plasma frequency and Fermi velocity", "method": {"name": "r²SCAN", "program": "The DFT code and BoltzTraP2 26.3.1", "known_error": "In our tests on 28 metals, its plasma frequencies missed the measured ones by 13% in the median and were mostly too high, most of all in the magnets Fe and FeSn, at 1.7 and 2.6 times the measured."}, "notes": ["BoltzTraP2 interpolated the bands from 352 irreducible k-points. The sums over the Fermi surface are at 300 K, without spin–orbit coupling. The plasma frequency is Drude's, unscreened. All electrons are taken to have one mean free path λ, which isn't calculated. Correlations that make electrons heavier are left out.", "These are the figures of the magnetic order that is given, and can change much with that order.", "The remaining notes are on the crystal's structure and ground state.", "r²SCAN puts Eu's filled 4f levels too high, which narrows the gap of a compound of divalent Eu or closes it, and its volume can be 5% too small.", "Without a U, r²SCAN can turn an insulating oxide or halide with moments into a metal.", "r²SCAN can choose the wrong magnetic order in a metal."], "caution": "The crystal's structure or ground state is in some doubt; see the notes after the results.", "values": {"plasma_frequency_eV": 0.23, "rms_fermi_velocity_1e5_m_per_s": 0.14, "resistivity_times_mean_free_path_1e-16_ohm_m2": 140, "lowest_plasma_frequency_eV": 0.21, "highest_plasma_frequency_eV": 0.27, "resistivity_times_mean_free_path_along_best_axis_1e-16_ohm_m2": 107, "resistivity_times_mean_free_path_along_worst_axis_1e-16_ohm_m2": 165, "spin_polarisation_of_current_percent": 100}, "structure": {"cell": {"a": 9.136, "c": 5.79}, "sites": [["K", "2a", 0, 0, 0], ["Eu", "8h", 0.2017, 0.3976, 0], ["F", "4d", 0, 0.5, 0.25], ["F", "16i", 0.1031, 0.2122, 0.2632]], "relaxed_in": "r²SCAN", "starting_structure": "a guess, made by putting other elements into another crystal's structure, and relaxing or resizing it with learned potentials"}, "ground_state": {"method": "r²SCAN", "program": "dft", "energy_above_hull_meV_per_atom": 0, "magnetic_order": "ferromagnetic", "kind_of_order_is_decided_in_this_method": false}, "notes_on_the_results": {"notes": ["The plasma frequency is 0.21 eV in the ab plane and 0.27 along c, with a root mean square of 0.23.", "The resistivity times λ is 165 × 10⁻¹⁶ Ω m² in the ab plane and 107 along c, with a harmonic mean of 140.", "The mean plasma frequency is 0.23 eV for the majority spin and 0.00 eV for the minority spin, which add in squares. In these sums the two spins have 1.61 and 0.00 states per eV and atom. With one relaxation time, the current's spin polarisation is 100%, in favour of the majority spin.", "The remaining notes are on the crystal's structure and ground state.", "The magnetic order is undecided, since the lowest states are too close to rank with confidence.", "The ground state's Fermi level lies less than 0.1 eV below a gap of about 1.5 eV, with 1 hole between them for every 15 atoms."]}, "run_times": {"this_property": ["r²SCAN single point with band energies, 5 runs (15 atoms, 360 k-points, spin-polarised): from 15 s (bands at 125 k-points) to 63 s (bands at 320 k-points) on 16 vCPUs, summing to 2.9 min.", "BoltzTraP2, band interpolation and Boltzmann transport, 3 runs (15 atoms, 16 bands): from 6 s (50 irreducible k-points) to 6 s (352 irreducible k-points) on 4 vCPUs (Intel Xeon), summing to 18 s.", "Together these used 47 vCPU-minutes."]}}